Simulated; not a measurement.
{"series": "Local modes of Si on a site of In paired with another defect, in In₀.₅Ga₀.₅As, with In and Ga in alternate (001) planes (the real alloy is mostly random)", "what_changes": "the partner, with the pair's charge", "about": "These values are gathered from the members' own records, and the series may have further members that aren't given here. A pair of members is compared in the methods that have both. The methods disagree on it if two put it in opposite orders, each by more than any stated margin, and it's otherwise too close to tell if one is within that margin. Signs are counted likewise. A percentage is null where the mean size is within the margin. Agreement between methods doesn't show that they're right.", "quantities": [{"quantity": "the harmonic wavenumber of the highest local vibrational mode of the defect's light atoms and their neighbours, in cm⁻¹", "methods_and_checks": ["Plane-wave PAW DFT in VASP, by finite displacements, in cells of 64 to 224 sites. Each method relaxes the defect itself, on one fixed lattice. A mode counts as local only outside the host's phonon bands, so a defect with none may still vibrate faster than one whose mode lies in a gap between them. Another method's value is for the mode that is highest in r²SCAN, though it may not be that method's own highest. It's r²SCAN's value times their ratio, which may be from a smaller cell or fewer k-points. A small v is a vacancy. For modes of heavier atoms, r²SCAN passed a check against 45 measured lines in semiconductors, with none in an oxide. It found no mode for one. Its harmonic values of the rest were 2.0% off on average and 9% at worst, and its changes between defects in one host were 8% off, with the right sign in 269 of the 270 that were over 3%. HSE06 was about 2% off, and PBEsol and RPBE 3 to 4% too low."], "members": [{"member": "Si_In–v_Ga(-2)", "note": "In r²SCAN it lies 41% above the host's phonon bands. The light atom with the largest share is Si (83%), which is nearest to As at 2.37 Å and As at 2.42 Å.", "r²SCAN": 376.0, "HSE06": 381.0, "PBEsol": 365.0, "RPBE": 372.0}, {"member": "Si_In–v_In(-1)", "note": "In r²SCAN it lies 36% above the host's phonon bands. The light atom with the largest share is Si (83%), which is nearest to As at 2.40 Å and As at 2.43 Å. A small gap between its levels may soften it.", "r²SCAN": 362.0, "HSE06": 375.0, "PBEsol": 348.0, "RPBE": 357.0}, {"member": "Si_In–v_In(-2)", "note": "In r²SCAN it lies 35% above the host's phonon bands. The light atom with the largest share is Si (82%), which is nearest to As at 2.40 Å and As at 2.43 Å.", "r²SCAN": 360.0, "HSE06": 370.0, "PBEsol": 354.0, "RPBE": 357.0}, {"member": "Si_In–Zn_Ga(0)", "note": "In r²SCAN it lies 37% above the host's phonon bands. The light atom with the largest share is Si (83%), which is nearest to As at 2.39 Å and As at 2.42 Å.", "r²SCAN": 365.0, "HSE06": 375.0, "PBEsol": 351.0, "RPBE": 368.0}], "agreement": {"margin": 10.0, "all methods": {"on_each_member's_sign": {"agree": 4, "disagree": 0}, "on_each_pair's_order": {"agree": 1, "disagree": 0, "too_close_to_tell": 5}}, "HSE06 against r²SCAN": {"on_each_member's_sign": {"agree": 4, "disagree": 0}, "on_each_pair's_order": {"agree": 1, "disagree": 0, "too_close_to_tell": 5}, "mean_difference": 9.5, "mean_absolute_difference_as_percent_of_the_mean_size": 2.6, "mean_absolute_difference_in_changes_between_members_as_percent_of_their_mean_size": null}, "PBEsol against r²SCAN": {"on_each_member's_sign": {"agree": 4, "disagree": 0}, "on_each_pair's_order": {"agree": 3, "disagree": 0, "too_close_to_tell": 3}, "mean_difference": -11.2, "mean_absolute_difference_as_percent_of_the_mean_size": 3.1, "mean_absolute_difference_in_changes_between_members_as_percent_of_their_mean_size": null}, "RPBE against r²SCAN": {"on_each_member's_sign": {"agree": 4, "disagree": 0}, "on_each_pair's_order": {"agree": 2, "disagree": 0, "too_close_to_tell": 4}, "mean_difference": -2.25, "mean_absolute_difference_as_percent_of_the_mean_size": 1.0, "mean_absolute_difference_in_changes_between_members_as_percent_of_their_mean_size": null}}}]}